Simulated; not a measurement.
{"property": "how strain changes a point defect's energies", "host": "α-quartz", "formula": "SiO2", "defect": "Al on a site of Si paired with an interstitial Na", "symbol": "Al_Si–Na_i", "method": "Plane-wave PAW DFT, in a supercell of 144 sites with one k-point away from Γ, Gaussian smearing of 0.01 eV and no symmetry, at 0 K and without vibrations, dispersion or spin–orbit coupling. Each charge starts from its own lowest site, structure and spin, which a search of many sites, rebonded shapes and random moves had found in r²SCAN and HSE06, without strain and with an older build. HSE06 relaxed the atoms to 0.005 eV/Å without strain, and to 0.01 at each strain of the series. DD-r²SCAN and r²SCAN each moved the atoms again, without strain. Each method has its own lattice and elastic constants, and its cutoff's middle is 510 eV in HSE06, 570 eV in DD-r²SCAN and 570 eV in r²SCAN. DD-r²SCAN is a dielectric-dependent global hybrid on r²SCAN, whose 41.7% of exact exchange is the inverse of r²SCAN's optical permittivity. G₀W₀ gives only the slope of the host's gap, on r²SCAN's orbitals and lattice and among 4×4×2 k-points, and warned that its gap or screening isn't converged. Each relaxed cell was searched for lower electronic states, with an open shell's net spin held. A strained one starts from the unstrained structure and magnetic order, so another form may come lower under strain. Dipoles come from the stress less the perfect supercell's, averaged over the defect's own symmetry. Charged formation energies have Kumagai and Oba's correction, with r²SCAN's static permittivity and its slope in the strain. Their dipoles take the band edge's own slope, in place of the program's estimated offset.", "known_error": "Against measurements, and as a share of their mean size, HSE06 missed the volumes of 12 dopants in Si, Ge, GaAs and diamond by 20% on average, the pressure shifts of 16 levels in Si, Ge, GaAs and InP by 19%, and the traceless dipoles of 6 defects in Si and diamond by 26%, with every clear sign right. Most of those levels' shifts are largely the band's own. No other host was checked, and so no oxide or nitride.", "definitions": "Strain and stress are positive in tension. The conventional cell's a lies along x and its b in the plane of x and y, and tensors are listed as xx, yy, zz, yz, xz and xy. The elastic dipole is minus the formation energy's slope in the strain, with the atoms' chemical potentials fixed. The relaxation volume is that energy's slope in the pressure, where 1 Å³ is 6.24 meV/GPa. It's the crystal's change of volume at a fixed number of sites. An atom's listed neighbours are only its nearest, and may leave out bonds that are over about a tenth longer. A charged defect's values depend on where its electrons go, and have the Fermi level tied to the valence band's top unless they name the conduction band. Where a strain splits either edge, dipoles and slopes take its mean, while the series takes the highest valence state and the lowest conduction one. Under biaxial strain the crystal is a film on the named plane with a free face, and under uniaxial stress a bar along the named direction with free sides, both by linear elasticity. Slopes are for the printed orientation under each equivalent plane or direction. The series takes at each sign the one that lowers the energy most, as if the defect could turn. Each charge is oriented and turned by itself, so the difference of two charges' printed slopes needn't be a level's. The values hold only for the printed form and its copies under the host's symmetry. Any form on an unlike site or along an unlike bond wasn't strained, though it can lie close in energy and have slopes of the other sign.", "notes": ["In this host relaxation volumes, and the slopes that follow from them, can depend on the supercell's size. In r²SCAN a larger supercell changed 5 of 14 tested states' relaxation volumes in this host by 12 to 26%.", "A charged state's volume from the pressure series' energies is rough in this host. A level that involves a strongly relaxed state can depend on the cell. ", "By the search it can also take the charge -2, at which it wasn't strained.", "All the methods share a supercell and k-point that needn't have the host's symmetry. Where an unpaired electron has nearly equal orbitals to choose from, that can pick one or turn the dipole."], "host_crystal": {"space_group": "P3_221", "a_b_c_Å": {"HSE06": [4.982, 4.982, 5.467], "DD-r²SCAN": [4.904, 4.904, 5.392], "r²SCAN": [4.919, 4.919, 5.416]}, "volume_per_atom_Å3": {"HSE06": 13.06, "DD-r²SCAN": 12.48, "r²SCAN": 12.61}, "bulk_modulus_GPa": {"HSE06": 32, "DD-r²SCAN": 36, "r²SCAN": 38}, "elastic_constants_in_HSE06_GPa": {"C11": 87, "C12": -3, "C13": 7, "C14": 20, "C24": -20, "C33": 94, "C44": 55, "C56": 20, "C66": 45}, "band_gap_eV": {"HSE06": 7.7, "DD-r²SCAN": 10.63, "r²SCAN": 6.61}, "gap_under_pressure_meV_per_GPa": {"HSE06": 105.0, "DD-r²SCAN": 129.0, "r²SCAN": 93.1, "G₀W₀": 77.2}, "dipole_to_add_per_unit_charge_for_the_conduction_band_in_HSE06_eV": [3.5, 3.5, 3.0, 0.0, 0.0, 0.0]}, "states": [{"charge": 1, "net_spin_μB": 1, "structure_in_HSE06": {"point_group_within_0.04_Å": "1", "in_words": "One Na lies between the sites, with 6 O at 2.20 to 2.56 Å and 4 Si at 2.86 to 2.95 Å. One Al has 4 O at 1.69 to 1.80 Å, and lies 0.20 Å from a site of Si, which in the perfect crystal has 4 neighbours at a mean 1.61 Å. One O has 2 Si at 1.62 to 1.64 Å and 1 Na at 2.22 Å, and lies 0.46 Å from a site of O, which in the perfect crystal has 2 neighbours at a mean 1.61 Å. The host's other largest moves are Si by 0.34 Å, O by 0.32 Å, O by 0.32 Å and O by 0.31 Å. The largest moments, in μB, are 0.56 on O and 0.29 on O.", "nearest_atoms_Å": ["O -0.90 1.25 -1.18", "Na 1.01 0.22 -0.71", "Al -0.16 -1.58 1.83", "Si -0.22 2.54 -1.89", "Si -1.76 0.45 -0.04", "O -1.14 -2.12 3.10", "O -0.63 -0.22 0.89", "O 0.41 -2.78 0.72", "O 1.52 -1.36 2.42", "O 2.91 -0.88 -0.70", "O 2.67 1.31 0.67", "O 1.23 2.02 -2.42", "O 1.37 -1.34 -2.71", "O -2.69 1.47 0.77", "Si 3.78 0.27 0.08", "Si 2.60 -1.99 -1.85"]}, "Bader_charges_and_volumes_in_HSE06": "Na +0.89 e and 8.2 Å³; Al +2.59 e and 3.5 Å³; O -1.69 e and 16.2 Å³; the perfect host's O -1.68 e and 18.2 Å³; the perfect host's Si +3.35 e and 2.7 Å³", "elastic_dipole_eV": {"HSE06": [8.0, 4.5, 1.9, -2.1, -2.0, -5.4], "DD-r²SCAN": [7.4, 3.8, 3.3, -1.7, -2.1, -4.6], "r²SCAN": [8.4, 4.3, 3.6, -2.1, -0.8, -4.1]}, "relaxation_volume_Å3": {"HSE06": 25.1, "DD-r²SCAN": 21.9, "r²SCAN": 23.5}, "relaxation_volume_with_the_Fermi_level_at_the_conduction_band_Å3": {"HSE06": 41.9, "DD-r²SCAN": 42.6, "r²SCAN": 38.4}, "slopes_of_the_formation_energy": {"meV_per_%_of_biaxial_strain": {"(0 0 1)": {"HSE06": -122, "DD-r²SCAN": -106, "r²SCAN": -119}}, "meV_per_%_of_strain_under_uniaxial_stress": {"[1 0 0]": {"HSE06": -84, "DD-r²SCAN": -73, "r²SCAN": -81}, "[1 1 0]": {"HSE06": -4, "DD-r²SCAN": 7, "r²SCAN": 5}, "[0 1 0]": {"HSE06": -87, "DD-r²SCAN": -70, "r²SCAN": -73}}}}, {"charge": 0, "net_spin_μB": 0, "structure_in_HSE06": {"point_group_within_0.1_Å": "1", "in_words": "One Al has 4 O at 1.70 to 1.77 Å, and lies 0.36 Å from a site of Si, which in the perfect crystal has 4 neighbours at a mean 1.61 Å. One Na lies between the sites, with 4 O at 2.16 to 2.35 Å, 3 Si at 2.86 to 3.00 Å and 1 Al at 2.86 Å. The host's other largest moves are O by 0.39 Å, O by 0.37 Å, O by 0.36 Å and O by 0.34 Å.", "nearest_atoms_Å": ["Al 0.63 1.27 -0.29", "Na -0.68 -1.22 0.23", "O 0.10 2.65 -1.14", "O 2.16 1.44 0.44", "O 0.64 -0.19 -1.30", "O -0.58 0.83 0.92", "O -0.69 -3.42 0.41", "O -2.48 -2.16 -0.96", "Si -2.00 0.93 1.62", "Si -2.13 -3.62 -0.33", "Si 0.46 -3.66 1.55", "O -0.27 3.74 -3.49"]}, "Bader_charges_and_volumes_in_HSE06": "Al +2.59 e and 3.4 Å³; Na +0.88 e and 8.2 Å³", "elastic_dipole_eV": {"HSE06": [5.4, 7.2, 2.4, 0.3, -0.3, -2.1], "DD-r²SCAN": [5.7, 8.2, 2.8, 0.6, -0.5, -2.1], "r²SCAN": [5.6, 8.6, 3.1, 0.7, -0.4, -1.8]}, "relaxation_volume_Å3": {"HSE06": 25.9, "DD-r²SCAN": 25.8, "r²SCAN": 25.3}, "slopes_of_the_formation_energy": {"meV_per_%_of_biaxial_strain": {"(0 0 1)": {"HSE06": -122, "DD-r²SCAN": -135, "r²SCAN": -135}}, "meV_per_%_of_strain_under_uniaxial_stress": {"[1 0 0]": {"HSE06": -48, "DD-r²SCAN": -40, "r²SCAN": -36}, "[1 1 0]": {"HSE06": -46, "DD-r²SCAN": -47, "r²SCAN": -49}, "[0 1 0]": {"HSE06": -81, "DD-r²SCAN": -85, "r²SCAN": -84}}}}], "levels": [{"transition": "(+1/0)", "notes": ["In r²SCAN it lies outside the gap."], "above_the_valence_band_eV": {"HSE06": 0.45, "DD-r²SCAN": 2.13, "r²SCAN": -0.06}, "growth_of_its_distance_from_the_valence_band_meV_per_GPa": {"HSE06": 5, "DD-r²SCAN": 24, "r²SCAN": 11}, "growth_of_its_distance_from_the_conduction_band_meV_per_GPa": {"HSE06": 100, "DD-r²SCAN": 105, "r²SCAN": 82}}], "agreement_of_the_methods": "Each of the defect's volumes and slopes has 3 methods. Of the 12 that aren't close to zero, they agree on every sign, and their range is a median 13% of the largest size. They agree on the order of the charges' volumes.", "series_in_HSE06": {"hydrostatic_pressure": {"volume_change_%": [-1.5, 0.0, 1.5], "pressure_GPa": [0.52, 0.0, -0.45], "band_gap_eV": [7.754, 7.702, 7.649], "charge_+1": {"change_in_formation_energy_meV": [76, 0, -69], "the_same_at_the_conduction_band_meV": [127, 0, -122], "mean_distance_from_Na_to_its_4_nearest_O_Å": [2.287, 2.291, 2.295], "mean_distance_from_Al_to_its_4_nearest_O_Å": [1.734, 1.734, 1.735]}, "charge_0": {"change_in_formation_energy_meV": [81, 0, -76], "mean_distance_from_Al_to_its_4_nearest_O_Å": [1.735, 1.736, 1.737], "mean_distance_from_Na_to_its_4_nearest_O_Å": [2.242, 2.246, 2.251]}, "(+1/0)_above_the_valence_band_eV": [0.452, 0.447, 0.44]}, "biaxial_strain_on_(0 0 1)": {"strain_%": [-2.0, -1.0, 0.0, 1.0, 2.0], "stress_GPa": [-1.82, -0.88, 0.0, 0.78, 1.53], "volume_change_per_unit_strain": 1.85, "band_gap_eV": [7.834, 7.768, 7.702, 7.633, 7.55], "rise_of_the_valence_top_beyond_its_mean_slope_meV": [-1, -1, 0, 4, 21], "charge_+1": {"change_in_formation_energy_meV": [239, 120, 0, -116, -217], "the_same_at_the_conduction_band_meV": [371, 186, 0, -185, -370], "mean_distance_from_Na_to_its_4_nearest_O_Å": [2.287, 2.287, 2.291, 2.295, 2.299], "mean_distance_from_Al_to_its_4_nearest_O_Å": [1.739, 1.735, 1.734, 1.734, 1.735]}, "charge_0": {"change_in_formation_energy_meV": [260, 127, 0, -119, -227], "mean_distance_from_Al_to_its_4_nearest_O_Å": [1.734, 1.735, 1.736, 1.738, 1.739], "mean_distance_from_Na_to_its_4_nearest_O_Å": [2.229, 2.24, 2.246, 2.251, 2.257]}, "(+1/0)_above_the_valence_band_eV": [0.468, 0.453, 0.447, 0.444, 0.437]}, "uniaxial_stress_along_[1 0 0]_unless_another_is_named": {"strain_%": [-1.0, 0.0, 1.0], "stress_GPa": [-0.8, 0.0, 0.8], "volume_change_per_unit_strain": 0.89, "band_gap_eV": [7.733, 7.702, 7.657], "rise_of_the_valence_top_beyond_its_mean_slope_meV": [0, 0, 13], "charge_+1": {"direction": ["[1 1 0]", null, "[0 1 0]"], "change_in_formation_energy_meV": [4, 0, -75], "the_same_at_the_conduction_band_meV": [35, 0, -120], "mean_distance_from_Na_to_its_4_nearest_O_Å": [2.291, 2.291, 2.299], "mean_distance_from_Al_to_its_4_nearest_O_Å": [1.734, 1.734, 1.735]}, "charge_0": {"direction": ["[1 1 0]", null, "[0 1 0]"], "change_in_formation_energy_meV": [49, 0, -82], "mean_distance_from_Al_to_its_4_nearest_O_Å": [1.737, 1.736, 1.738], "mean_distance_from_Na_to_its_4_nearest_O_Å": [2.245, 2.246, 2.26]}, "(+1/0)_above_the_valence_band_eV": [0.492, 0.447, 0.44]}}, "run_times": ["HSE06 relaxation and search for lower states of the perfect supercell, in the DFT code (144 atoms): 24 s on one H200.", "HSE06 relaxation and search for lower states, in the DFT code, 3 runs (145 atoms): 25 to 38 s each on one H100.", "HSE06 relaxations and searches for lower states under strain of the perfect supercell, in the DFT code, 2 runs (144 atoms): 36 to 37 s each on one H100.", "HSE06 relaxations and searches for lower states under strain of the perfect supercell, in the DFT code, 2 runs (144 atoms): 38 to 68 s each on one H200.", "HSE06 relaxations and searches for lower states under strain, in the DFT code, 2 runs (145 atoms): 140 to 188 s each on one H100.", "DD-r²SCAN relaxation and search for lower states of the perfect supercell, in the DFT code (144 atoms): 47 s on one H200.", "DD-r²SCAN relaxation and search for lower states, in the DFT code, 2 runs (145 atoms): 39 to 69 s each on one H100.", "r²SCAN relaxation and search for lower states of the perfect supercell, in the DFT code (144 atoms): 97 s on 8 vCPUs (AMD EPYC).", "r²SCAN relaxation and search for lower states, in the DFT code, 2 runs (145 atoms): 135 to 301 s each on 8 vCPUs (AMD EPYC 9755)."]}